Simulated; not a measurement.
{"material": "P4/mmm MnIr(110) on Fm-3m LaN(100)", "family": "metals on semiconductors and insulators", "design": {"substrate": "LaN", "film": "MnIr", "fit": 1}, "method": "One abrupt interface between two stoichiometric slabs in vacuum, at 0 K, with the film strained to the substrate. Indices are on the axes of each space group's standard setting. Each crystal was relaxed beforehand in r²SCAN+rVV10 in VASP. The learned potential PET-MAD ranked its faces and endings, and with D3 chose the arrangement, and but for magnetic metals and some other magnets set the film's thinning and inner displacements and each slab's far face, which DFT holds as they are. r²SCAN+rVV10 in our DFT code (PAW, 480 eV, dipole correction) relaxed up to 6 Å on each side of the interface, and the same atoms of each slab alone, for up to three pairs of endings. The values are those of the pair with the highest work of separation less the cost of its two cuts, which is the potential's less what the bare slabs gain in DFT. Band edges are those of the unstrained bulk crystals in HSE06, plus any spin–orbit shift from r²SCAN in VASP, lined up by the atoms' potentials in each slab's middle, and followed to the interface along any field there.", "check_against_measurements": {"summary": "The barriers were compared with published measurements on 249 pairs, whatever face was measured and with a pair's two barriers related by its measured gap, and were 0.45 eV off for electrons and 0.53 for holes (root mean square), with the largest misses on wide gaps. Their differences between two substrates under one metal beat predicting none, though for electrons only narrowly without the gaps of over 5 eV, but those between two metals on one substrate didn't: they were 0.44 eV off against 0.38, though 70% of those measured at 0.2 eV or more had the right sign. The works were compared with those of 62 pairs, mostly from liquid drops on ceramics or glass and then raised by 28% (the median by which the solid metals' calculated surface energies exceed their liquids' measured surface tensions), and were 0.76 J/m² too high on average, most of all on nitrides, SiC and diamond, and their differences were worse than predicting none (1.04 against 0.54 J/m²). The dipole is unchecked. Where two metals' barriers were calculated to differ by 0.65 eV or more, the measured difference was typically a third of that, so a ranking of metals is the calculation's, and may not hold in real contacts. The 25 electron barriers that were calculated at 0.6 eV or less, with 1.5 eV or more for holes, were 0.5 eV too low on average. About a fifth of the library was added after this comparison: most of its magnets, ordered alloys and semimetals, every crystal of over 24 atoms, and those with Pr, Nd or a noble gas. Eleven electron barriers with those metals, seven of them Cr's, were then 0.77 eV off, or 0.43 without Cr on BN, which was 2.2 eV too low. Three more were stopped unfinished.", "properties": {"electron barrier": {"bar": "missed, with an error in a change of substrate of 0.63 eV, against a bar of 0.40 and 1.31 for predicting no change", "least_change_taken_as_resolved": "0.65 eV"}, "hole barrier": {"bar": "missed, with an error in a change of substrate of 0.80 eV, against a bar of 0.40 and 1.71 for predicting no change", "least_change_taken_as_resolved": "0.8 eV"}}, "failed": {"a barrier's change between two metals on one substrate": "an error of 0.44 eV, against a bar of 0.40 and 0.38 for predicting no change", "work of separation": "an error in a change of 1.04 J/m², against a bar of 0.45 and 0.54 for predicting no change"}}, "known_limit": "Against measurements of liquid metals on crystals with a gap, this method's works of separation did worse than predicting no change. They are those of ideal, clean faces, and can be many times the measured ones, above all on diamond, SiC and nitrides. Our DFT code often warns that a k-mesh, which is shifted off Γ, lacks the crystal's symmetry. For 107 bulk crystals with that warning, the HSE06 gaps were within 0.1 eV of VASP's. Its effect on the slabs is untested.", "warnings": ["r²SCAN often makes a magnetic metal's moments too large, as it may MnIr's.", "Nothing tests how far the two crystals would react in time, or whether this interface could be grown. Other faces, endings or oxygen contents can give very different values."], "caution": "Some of these results are doubtful; see the notes after them.", "substrate": {"formula": "LaN", "space_group": "Fm-3m", "lattice_lengths_A": [5.29, 5.29, 5.29], "face": "(100)", "cells_in_the_ending": 1, "outer_planes_before_relaxing": "LaN, LaN at 2.6 Å", "on_the_relaxed_bare_face": "each element's outermost atom lies at a depth of 0.0 Å for La and 0.2 Å for N", "hse06_gap_eV": 0.64, "r2scan_rvv10_gap_without_spin_orbit_coupling_eV": 0.13, "spin_orbit_coupling_included": true, "bare_ionisation_energy_eV": 3.45, "bare_electron_affinity_eV": 2.81}, "film": {"formula": "MnIr", "space_group": "P4/mmm", "lattice_lengths_A": [2.728, 2.728, 3.598], "face": "(110)", "cells_in_the_ending": 1, "outer_planes_before_relaxing": "MnIr, MnIr at 1.9 Å", "on_the_relaxed_bare_face": "each element's outermost atom lies at a depth of 0.0 Å for Mn and 0.1 Å for Ir", "note": "The lattice lengths are the unstrained crystal's, and the bare levels the strained film's.", "bare_work_function_eV": 4.85}, "fit": "1 cell of MnIr(110) on 1 of LaN(100), with [1-10] along [011], in 14.0 Å² and 30 atoms; the film is strained by +4.0% and −3.0% in the plane and −0.5% along its normal", "values": {"electron_barrier_eV": -0.24, "hole_barrier_eV": 0.88, "work_of_separation_J_per_m2": 2.42, "shortest_distance_across_A": 2.03, "interface_dipole_eV": 2.28}, "standard_errors": {"electron_barrier_eV": 0.24, "hole_barrier_eV": 0.24, "interface_dipole_eV": 0.24}, "definitions": {"electron_barrier_eV": "The substrate's conduction edge less the Fermi level.", "hole_barrier_eV": "The Fermi level less the substrate's valence edge.", "work_of_separation_J_per_m2": "The energy to part the interface into two relaxed slabs, with the film still strained.", "shortest_distance_across_A": "The shortest distance between an atom of the substrate and one of the film.", "interface_dipole_eV": "How far joining raises the film's levels against the substrate's, from where a common vacuum level puts them.", "standard_errors": "Rough allowances for tied endings, a field in a slab, charge in r²SCAN's bands or a semimetal's gap on the k-mesh. They aren't statistical, and leave out the method's own error."}, "search": ["the learned potential PET-MAD, with D3's dispersion, relaxed 32 placings, and has a work of separation of 2.39 J/m² for this one", "LaN ends, before relaxing and in one cell of its face, in LaN, LaN at 2.6 Å", "MnIr ends, before relaxing and in one cell of its face, in MnIr, MnIr at 1.9 Å", "MnIr's (110) is (100) on the fcc-like axes that are often used for it", "the potential has no spin, and was given V in place of Mn", "in the search, magnetic MnIr kept its bulk's structure throughout"], "other_endings": [], "bonding": "shortest distance across 2.03 Å (Mn–N, the film's atom first); contacts within 1.17 times their covalent radii and 0.7 Å of both atoms' shortest: Mn–N 7.1 per nm² at 2.03 Å, Ir–La 7.1 per nm² at 2.66 Å", "magnetism": ["bulk MnIr is antiferromagnetic, with 3.4 µB on Mn, which came lowest from 6 collinear starts in VASP's r²SCAN before it was relaxed, by 252 meV for each magnetic atom; longer and non-collinear orders weren't tried, and the real crystal's may differ", "in our DFT code's spheres, which differ from VASP's, its magnetic atoms nearest the interface have 3.4 µB on Mn, against 3.9 µB on Mn at the bare face; inside the slab they have 3.4 µB on Mn", "MnIr's cells are counted as magnetic ones, and its slab's moments needn't cancel", "with spins started as in the bulk, the joined cell has 0.1 µB, and its parts 0.1"], "moments_of_the_structures_atoms_bohr_magnetons": [0.0, 0.0, -0.0, 0.0, 0.0, 0.0, 0.0, 0.0, 0.0, 0.0, 0.0, 0.0, 0.0, -0.01, 0.01, 0.0, -0.0, -0.04, 0.07, -3.87, 3.53, 0.14, 0.02, -3.37, 3.41, 0.02, -0.17, -3.48, 3.35, -0.01], "structure": {"cell_A": [[3.741, 0.0, 0.0], [0.0, 3.741, 0.0], [0.0, 0.0, 46.08]], "symbols": "La N La N La N La N La N La N La N La N La N Ir Mn Mn Ir Ir Mn Mn Ir Ir Mn Mn Ir", "substrate_atoms": 18, "positions_from_the_learned_potential_A": [[0.0, 0.0, 6.64], [1.86, 1.86, 6.73], [1.87, 1.87, 9.17], [3.74, 0.0, 9.09], [0.0, 0.0, 11.76], [1.87, 1.87, 11.76], [1.87, 1.87, 14.41], [0.0, 0.0, 14.41], [0.0, 0.0, 17.05], [1.87, 1.87, 17.05], [1.87, 1.87, 19.7], [0.0, -0.0, 19.7], [0.0, 0.0, 22.34], [1.87, 1.87, 22.34], [1.88, 1.87, 24.84], [3.74, 0.02, 24.92], [0.01, 3.72, 27.41], [1.89, 1.87, 27.88], [1.89, 0.0, 39.44], [0.02, 1.88, 39.44], [1.89, 1.88, 37.52], [0.02, 0.0, 37.52], [1.89, 0.0, 35.6], [0.02, 1.88, 35.6], [1.89, 1.88, 33.68], [0.02, 0.0, 33.68], [1.89, 0.0, 31.76], [0.02, 1.88, 31.76], [1.89, 1.88, 29.84], [0.02, 0.0, 29.84]], "relaxed_positions_A": [[0.0, 0.0, 6.64], [1.86, 1.86, 6.73], [1.87, 1.87, 9.17], [3.74, 0.0, 9.09], [0.0, 0.0, 11.76], [1.87, 1.87, 11.76], [1.87, 1.87, 14.41], [0.0, 0.0, 14.41], [0.0, 0.0, 17.05], [1.87, 1.87, 17.05], [1.87, 1.87, 19.7], [0.0, 0.0, 19.7], [0.0, 0.0, 22.34], [1.87, 1.87, 22.34], [1.87, 1.87, 24.98], [3.74, 0.01, 24.96], [0.0, 3.74, 27.54], [1.87, 1.87, 27.58], [1.87, -0.0, 39.68], [0.0, 1.87, 39.68], [1.87, 1.87, 37.76], [0.0, -0.0, 37.76], [1.87, -0.0, 35.84], [0.0, 1.87, 35.84], [1.87, 1.87, 33.91], [0.0, -0.0, 33.92], [1.87, -0.0, 31.99], [0.0, 1.87, 31.98], [1.87, 1.87, 29.62], [0.0, -0.0, 30.21]], "largest_force_eV_per_A": 0.048}, "notes_on_the_results": {"warnings": ["The Fermi level has reached r²SCAN's own conduction band, whose carriers hold it back, so the barriers are less sure. The edges are read just behind the relaxed atoms.", "A negative barrier's size isn't reliable, since the edges were corrected after the charge had settled, and the k-mesh misses the band's extremum. It means that there is little or no barrier, and that the other is about the gap."]}, "run_times": ["structure search with the learned potential PET-MAD and D3 (30 atoms): 77 s on 16 vCPUs (AMD EPYC).", "r²SCAN+rVV10 potentials and edges of a bulk crystal in our DFT code (2 atoms): 3 s on 16 vCPUs (AMD EPYC).", "HSE06 band edges of a bulk crystal in our DFT code (2 atoms): 4 s on 16 vCPUs (AMD EPYC).", "r²SCAN+rVV10 relaxation of a slab in our DFT code, 3 runs (12 to 30 atoms): 20 to 240 s each on 16 vCPUs (AMD EPYC, Intel Xeon).", "r²SCAN+rVV10 single point of a slab in our DFT code, 3 runs (12 to 30 atoms): 27 to 166 s each on 16 vCPUs (AMD EPYC)."]}